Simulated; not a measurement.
{"title": "Diffusion of Au through NiSi₂, as an interstitial", "series": ["Au in silicides, between the sites", "Guests in NiSi₂, between the sites"], "method": "Plane-wave PAW DFT in our DFT code, in a neutral periodic cell of the ideal crystal, of fixed size, at 0 K, with no zero-point energy or spin–orbit coupling. The learned potential PET-MAD-S 1.6 proposed starting structures, and gives none of the values. r²SCAN relaxed them with quicker settings: a 2×2×2 k-mesh, a smearing of 0.2 eV, coarser grids, larger cores for a host's late metals, and plane waves that fade out around 390 eV. r²SCAN's energies are single points at those structures, on a 5×5×5 mesh (interpolated from a coarser one) with that cutoff at 510 eV and a search for lower electronic and magnetic states, and are extrapolated from a smearing of 0.1 eV to none. PBEsol, RPBE and optB86b-vdW gave single points on the coarse mesh, with spin only where r²SCAN has moments and with those structures stretched to each one's own lattice, and take r²SCAN's correction for the mesh.", "search": "The potential found 28 forms and tried 105 paths between them. r²SCAN then made 33 relaxations, screened the saddles that could matter by single points, and made 21 climbing-image elastic bands, from bent starts. No saddle's vibrations were calculated. The search lets the guest push out a host atom that stays near, but adds no other defect to the ideal crystal. This is diffusion through the perfect lattice, while in a real film grain boundaries are often much faster.", "definitions": "The migration barrier is the highest saddle of the lowest path found on which the guest can travel without end, over the defect's lowest form. The highest saddle over the guest's own element is the solution energy plus the barrier. The guest comes from face-centred cubic Au. A relaxation volume is by how much the defect would swell a free crystal, and directions are on the conventional cell's three axes.", "known_errors": "Interstitials' barriers in compounds haven't been checked against measurements. In tests, a final mesh 1.6 times as dense moved 9 barriers by 0.01 eV on average (0.4% of their size, and 0.03 eV at most), and 21 vacancies' formation energies by 0.03 eV on average (1.4% of their size, and 0.13 eV at most). Cells of twice the size moved 14 barriers by 0.09 eV on average (3.0% of their size, and 0.39 eV at most), and 12 vacancies' formation energies by 0.07 eV on average (2.3% of their size, and 0.29 eV at most). VASP in our DFT code's place moved 7 barriers by 0.01 eV on average (0.3% of their size, and 0.02 eV at most), and 4 vacancies' formation energies by 0.01 eV on average (0.3% of their size, and 0.02 eV at most). The search can miss a lower path or form. Of 53 routes that a test searched again, twice as hard and with other potentials, 4 ended with a saddle or a resting form over 0.1 eV lower, and 2 with one that much higher, by up to 23% of the barrier. ", "host": {"name": "NiSi₂", "structure": "fluorite", "space_group": "Fm-3m (225)", "r²SCAN lattice constants, Å": [5.386, 5.386, 5.386], "r²SCAN bulk modulus, GPa": 161, "supercell": "192 sites, at least 15.23 Å from their images", "formation energy, eV per atom": {"r²SCAN": -0.35, "PBEsol": -0.45, "RPBE": -0.31, "optB86b-vdW": -0.33}, "r²SCAN mean Bader charges, e": {"Ni": -0.97, "Si": 0.49}, "r²SCAN chemical potentials, in eV from the pure elements'": {"Ni-rich (where Si vacancies cost nothing)": {"Ni": -0.71, "Si": -0.17}, "Si-rich": {"Ni": -1.05, "Si": 0.0}}}, "values": {"migration barrier, eV": {"r²SCAN": 1.93, "PBEsol": 1.78, "RPBE": 1.62, "optB86b-vdW": 1.64}, "solution energy, eV": {"r²SCAN": 3.81, "PBEsol": 3.21, "RPBE": 3.14, "optB86b-vdW": 3.27}, "highest saddle over the guest's own element, eV": {"r²SCAN": 5.74, "PBEsol": 4.99, "RPBE": 4.76, "optB86b-vdW": 4.91}, "directions": "That barrier is for travel in all three dimensions.", "agreement": "r²SCAN, PBEsol, RPBE and optB86b-vdW put the migration barrier from 1.62 to 1.93 eV, a spread of 16% of r²SCAN's value."}, "rates": {"about": "Each is log₁₀ of a rate in s⁻¹, as ν exp(−E/kT) with that functional's energy. ν is 2.4 THz, the frequency in a sine-shaped well of the limiting hop's r²SCAN height, length and mass. That leaves out the entropy and the number of equivalent hops, which can add two or more decades, and an error of 0.1 eV is 0.75 decades at 400 °C.", "one interstitial's passages over the highest saddle": {"100 °C": {"r²SCAN": -13.7, "PBEsol": -11.6, "RPBE": -9.5, "optB86b-vdW": -9.8}, "400 °C": {"r²SCAN": -2.1, "PBEsol": -0.9, "RPBE": 0.3, "optB86b-vdW": 0.1}, "800 °C": {"r²SCAN": 3.3, "PBEsol": 4.0, "RPBE": 4.8, "optB86b-vdW": 4.7}}}, "the lowest form, in r²SCAN": {"form": "The guest is on a site of Si, 0.13 Å from its centre. An atom of Si (2.5 Å from the guest) stands on a site of Ni. An atom of Ni (2.7 Å from the guest) lies off the sites, 2.24 Å from an atom of Si.", "guest's nearest atoms' distances, Å": {"Si": [2.49, 2.64, 2.68, 2.68, 2.69, 2.69, 2.85], "Ni": [2.52, 2.59, 2.59, 2.65]}, "guest's Bader charge, e": -0.72, "guest's Bader volume, Å³": 18.9, "guest's moment, μB": 0.0, "relaxation volume, Å³": 20.1, "atoms around the guest (x y z from it, Å)": "Si -1.46 -1.42 -1.42; Ni -1.33 1.52 1.51; Ni 1.59 -1.41 1.49; Ni 1.59 1.49 -1.41; Si -2.63 0.13 0.13; Ni 1.79 -1.38 -1.39; Si 0.13 -2.68 0.07; Si 0.13 0.07 -2.68; Si 0.12 0.04 2.68; Si 0.12 2.68 0.04; Si 2.85 0.08 0.08"}, "the highest saddle, in r²SCAN": {"on a hop in which": "the guest moves 2.23 Å and an atom of Si moves 1.92 Å", "guest's nearest atoms' distances, Å": {"Si": [2.3, 2.35, 2.38, 2.59, 2.65, 2.8, 2.85], "Ni": [2.46, 2.59, 2.61]}, "guest's Bader charge, e": -1.17, "guest's Bader volume, Å³": 18.0, "guest's moment, μB": 0.01, "relaxation volume, Å³": 26.7, "atoms around the guest (x y z from it, Å)": "Si 1.63 1.58 -0.36; Si -1.83 1.13 -0.93; Si 1.14 -1.88 -0.90; Ni -0.42 -0.48 -2.38; Ni -0.33 2.49 0.64; Si 1.12 1.07 2.08; Ni 2.50 -0.40 0.64; Si -1.72 -1.81 -0.88; Si -1.67 1.04 1.99; Si 1.08 -1.75 1.98; Ni -2.97 -0.34 0.54; Si -1.62 -1.70 1.94; Ni -0.28 -3.09 0.54; Ni -0.27 -0.33 3.33"}, "path": {"about": "Energies here are r²SCAN's with the quicker settings, over form A, which is the lowest with the final ones. These hops can be repeated without end, and each round advances the guest by 3.81 Å along [0 1 -1] on average.", "forms": {"A": {"energy, eV": 0.0, "form": "The guest is on a site of Si, 0.13 Å from its centre. An atom of Si (2.5 Å from the guest) stands on a site of Ni. An atom of Ni (2.7 Å from the guest) lies off the sites, 2.24 Å from an atom of Si."}, "B": {"energy, eV": 0.21, "form": "The guest is on a site of Si, 0.15 Å from its centre. An atom of Si (2.6 Å from the guest) stands on a site of Ni. An atom of Ni (2.5 Å from the guest) lies off the sites, 2.09 Å from an atom of Si."}, "C": {"energy, eV": 0.38, "form": "The guest is on a site of Si, 0.06 Å from its centre. An atom of Si (2.4 Å from the guest) stands on a site of Ni. An atom of Ni (3.9 Å from the guest) lies off the sites, 2.22 Å from an atom of Si."}, "D": {"energy, eV": 0.41, "form": "The guest is on a site of Si, 0.06 Å from its centre. An atom of Si (3.9 Å from the guest) lies off the sites, 2.24 Å from an atom of Si."}, "E": {"energy, eV": 0.58, "form": "The guest is on a site of Si, 0.27 Å from its centre. An atom of Si (2.4 Å from the guest) lies off the sites, 2.27 Å from an atom of Si."}, "F": {"energy, eV": 0.56, "form": "The guest is on a site of Si, 0.35 Å from its centre. An atom of Si lies off the sites, 2.33 Å from the guest."}, "G": {"energy, eV": 1.37, "form": "The guest lies off the sites, 2.33 Å from the nearest."}}, "hops": [{"from": "A", "to": "B", "in which": "an atom of Ni moves 1.04 Å", "top, eV": 0.3}, {"from": "B", "to": "C", "in which": "an atom of Ni moves 2.71 Å", "top, eV": 1.45}, {"from": "C", "to": "D", "in which": "an atom of Ni moves 1.97 Å, an atom of Si moves 1.86 Å and an atom of Si moves 1.66 Å", "top, eV": 1.22}, {"from": "D", "to": "E", "in which": "an atom of Si moves 2.3 Å and an atom of Si moves 1.73 Å", "top, eV": 1.17}, {"from": "E", "to": "F", "in which": "an atom of Si moves 0.38 Å", "top, eV": 0.58}, {"from": "F", "to": "G", "in which": "the guest moves 2.23 Å and an atom of Si moves 1.92 Å", "top, eV": 1.87}, {"from": "G", "to": "F", "in which": "the guest moves 2.23 Å and an atom of Si moves 1.92 Å", "top, eV": 1.87}, {"from": "F", "to": "E", "in which": "an atom of Si moves 0.38 Å", "top, eV": 0.58}, {"from": "E", "to": "D", "in which": "an atom of Si moves 2.3 Å and an atom of Si moves 1.73 Å", "top, eV": 1.17}, {"from": "D", "to": "C", "in which": "an atom of Ni moves 1.97 Å, an atom of Si moves 1.86 Å and an atom of Si moves 1.66 Å", "top, eV": 1.22}, {"from": "C", "to": "B", "in which": "an atom of Ni moves 2.71 Å", "top, eV": 1.45}, {"from": "B", "to": "A", "in which": "an atom of Ni moves 1.04 Å", "top, eV": 0.3}]}, "run_times": ["r²SCAN relaxation of the perfect supercell, in our DFT code (192 atoms): 103 s on 16 vCPUs (AMD EPYC).", "r²SCAN single points at the full cutoff, on the fine mesh with a search for lower electronic states, and on the coarse mesh, in our DFT code, 4 runs (192 to 193 atoms): 66 to 134 s each on one H100.", "single points in PBEsol, RPBE, optB86b-vdW, in our DFT code, 2 runs (192 to 193 atoms): 13 to 78 s each on one H100.", "relaxations of a reference crystal or molecule in each functional, in our DFT code, 8 runs (1 to 8 atoms): 6 to 22 s each on 8 vCPUs (AMD EPYC, Intel Xeon).", "a search for forms and paths with the learned potential PET-MAD-S 1.6, which only proposes structures, 2 runs (193 atoms): 3,356 to 8,371 s each on 16 vCPUs (AMD EPYC, Intel Xeon).", "a stretch of the search for the lowest path, which is many r²SCAN relaxations and elastic bands, in our DFT code (193 atoms): 823 s on one H100."]}